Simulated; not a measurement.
{"material": "Cmcm YSi(001) on P6₃mc BeO(10-10)", "family": "metals on semiconductors and insulators", "design": {"substrate": "BeO", "film": "YSi", "fit": 1}, "method": "One abrupt interface between two stoichiometric slabs in vacuum, at 0 K, with the film strained to the substrate. Indices are on the axes of each space group's standard setting. Each crystal was relaxed beforehand in r²SCAN+rVV10 in VASP. The learned potential PET-MAD ranked its faces and endings, and with D3 chose the arrangement, and but for magnetic metals and some other magnets set the film's thinning and inner displacements and each slab's far face, which DFT holds as they are. r²SCAN+rVV10 in our DFT code (PAW, 480 eV, dipole correction) relaxed up to 6 Å on each side of the interface, and the same atoms of each slab alone, for up to three pairs of endings. The values are those of the pair with the highest work of separation less the cost of its two cuts, which is the potential's less what the bare slabs gain in DFT. Band edges are those of the unstrained bulk crystals in HSE06, plus any spin–orbit shift from r²SCAN in VASP, lined up by the atoms' potentials in each slab's middle, and followed to the interface along any field there.", "check_against_measurements": {"summary": "The barriers were compared with published measurements on 249 pairs, whatever face was measured and with a pair's two barriers related by its measured gap, and were 0.45 eV off for electrons and 0.53 for holes (root mean square), with the largest misses on wide gaps. Their differences between two substrates under one metal beat predicting none, though for electrons only narrowly without the gaps of over 5 eV, but those between two metals on one substrate didn't: they were 0.44 eV off against 0.38, though 70% of those measured at 0.2 eV or more had the right sign. The works were compared with those of 62 pairs, mostly from liquid drops on ceramics or glass and then raised by 28% (the median by which the solid metals' calculated surface energies exceed their liquids' measured surface tensions), and were 0.76 J/m² too high on average, most of all on nitrides, SiC and diamond, and their differences were worse than predicting none (1.04 against 0.54 J/m²). The dipole is unchecked. Where two metals' barriers were calculated to differ by 0.65 eV or more, the measured difference was typically a third of that, so a ranking of metals is the calculation's, and may not hold in real contacts. The 25 electron barriers that were calculated at 0.6 eV or less, with 1.5 eV or more for holes, were 0.5 eV too low on average. About a fifth of the library was added after this comparison: most of its magnets, ordered alloys and semimetals, every crystal of over 24 atoms, and those with Pr, Nd or a noble gas. Eleven electron barriers with those metals, seven of them Cr's, were then 0.77 eV off, or 0.43 without Cr on BN, which was 2.2 eV too low. Three more were stopped unfinished.", "properties": {"electron barrier": {"bar": "missed, with an error in a change of substrate of 0.63 eV, against a bar of 0.40 and 1.31 for predicting no change", "least_change_taken_as_resolved": "0.65 eV"}, "hole barrier": {"bar": "missed, with an error in a change of substrate of 0.80 eV, against a bar of 0.40 and 1.71 for predicting no change", "least_change_taken_as_resolved": "0.8 eV"}}, "failed": {"a barrier's change between two metals on one substrate": "an error of 0.44 eV, against a bar of 0.40 and 0.38 for predicting no change", "work of separation": "an error in a change of 1.04 J/m², against a bar of 0.45 and 0.54 for predicting no change"}}, "known_limit": "Against measurements of liquid metals on crystals with a gap, this method's works of separation did worse than predicting no change. They are those of ideal, clean faces, and can be many times the measured ones, above all on diamond, SiC and nitrides.", "warnings": ["Nothing tests how far the two crystals would react in time, or whether this interface could be grown. Other faces, endings or oxygen contents can give very different values."], "substrate": {"formula": "BeO", "space_group": "P6_3mc", "lattice_lengths_A": [2.689, 2.689, 4.366], "face": "(10-10)", "cells_in_the_ending": 1, "outer_planes_before_relaxing": "BeO, BeO at 0.8 Å, BeO at 2.3 Å", "on_the_relaxed_bare_face": "each element's outermost atom lies at a depth of 0.0 Å for O and 0.2 Å for Be", "hse06_gap_eV": 9.59, "r2scan_rvv10_gap_without_spin_orbit_coupling_eV": 8.51, "spin_orbit_coupling_included": false, "bare_ionisation_energy_eV": 8.48, "bare_electron_affinity_eV": -1.11}, "film": {"formula": "YSi", "space_group": "Cmcm", "lattice_lengths_A": [4.276, 10.526, 3.837], "face": "(001)", "cells_in_the_ending": 1, "outer_planes_before_relaxing": "YSi, YSi at 1.9 Å", "on_the_relaxed_bare_face": "each element's outermost atom lies at a depth of 0.0 Å for Si and 0.1 Å for Y", "note": "The lattice lengths are the unstrained crystal's, and the bare levels the strained film's.", "bare_work_function_eV": 3.33}, "fit": "2 cells of YSi(001) on 4 of BeO(10-10), with [100] along [0001], in 47.0 Å² and 136 atoms; the film is strained by +2.2% and +2.1% in the plane and −0.9% along its normal", "values": {"electron_barrier_eV": 4.04, "hole_barrier_eV": 5.55, "work_of_separation_J_per_m2": 0.91, "shortest_distance_across_A": 2.43, "interface_dipole_eV": 0.4}, "standard_errors": {}, "definitions": {"electron_barrier_eV": "The substrate's conduction edge less the Fermi level.", "hole_barrier_eV": "The Fermi level less the substrate's valence edge.", "work_of_separation_J_per_m2": "The energy to part the interface into two relaxed slabs, with the film still strained.", "shortest_distance_across_A": "The shortest distance between an atom of the substrate and one of the film.", "interface_dipole_eV": "How far joining raises the film's levels against the substrate's, from where a common vacuum level puts them."}, "search": ["the learned potential PET-MAD, with D3's dispersion, relaxed 32 placings, and has a work of separation of 1.26 J/m² for this one", "BeO ends, before relaxing and in one cell of its face, in BeO, BeO at 0.8 Å, BeO at 2.3 Å", "YSi ends, before relaxing and in one cell of its face, in YSi, YSi at 1.9 Å"], "other_endings": [], "bonding": "shortest distance across 2.43 Å (Si–Be, the film's atom first); contacts within 1.17 times their covalent radii and 0.7 Å of both atoms' shortest: Y–O 8.5 per nm² at 2.52–2.58 Å, Y–Be 10.6 per nm² at 2.82–3.07 Å", "structure": {"cell_A": [[0.0, 4.366, 0.0], [-10.755, 0.0, 0.0], [0.0, 0.0, 40.32]], "symbols": "Be O Be O Be O Be O Be O Be O Be O Be O Be O Be O Be O Be O Be O Be O Be O Be O Be O Be O Be O Be O Be O Be O Be O Be O Be O Be O Be O Be O Be O Be O Be O Be O Be O Be O Be O Be O Be O Be O Be O Be O Be O Be O Be O Be O Be O Be O Be O Be O Be O Be O Be O Be O Be O Be O Be O Be O Y Si Y Si Y Si Y Si Y Si Y Si Y Si Y Si Y Si Y Si Y Si Y Si", "substrate_atoms": 112, "positions_from_the_learned_potential_A": [[-5.38, 4.23, 7.13], [-5.38, 2.74, 6.91], [-6.72, 2.2, 7.54], [-6.72, 0.54, 7.6], [-6.72, 4.35, 9.23], [-6.72, 2.72, 9.2], [-5.38, 2.19, 9.95], [-5.38, 0.54, 9.96], [-5.38, 4.37, 11.51], [-5.38, 2.72, 11.51], [-6.72, 2.18, 12.29], [-6.72, 0.53, 12.29], [-6.72, 4.37, 13.84], [-6.72, 2.72, 13.84], [-5.38, 2.18, 14.62], [-5.38, 0.53, 14.62], [-5.38, 4.37, 16.17], [-5.38, 2.72, 16.17], [-6.72, 2.18, 16.94], [-6.72, 0.53, 16.94], [-6.72, 0.01, 18.47], [-6.72, 2.72, 18.52], [-8.08, 2.19, 19.21], [-8.06, 0.56, 19.25], [-5.37, 4.34, 20.87], [-5.36, 2.69, 20.84], [-6.71, 2.09, 21.22], [-6.76, 0.6, 21.61], [-2.69, 4.23, 7.13], [-2.69, 2.74, 6.91], [-4.03, 2.2, 7.54], [-4.04, 0.54, 7.6], [-4.03, 4.35, 9.23], [-4.03, 2.72, 9.2], [-2.69, 2.19, 9.95], [-2.69, 0.54, 9.96], [-2.69, 4.37, 11.51], [-2.69, 2.72, 11.51], [-4.03, 2.18, 12.29], [-4.03, 0.53, 12.29], [-4.03, 4.37, 13.84], [-4.03, 2.72, 13.84], [-2.69, 2.18, 14.62], [-2.69, 0.53, 14.62], [-2.69, 4.37, 16.17], [-2.69, 2.72, 16.17], [-4.03, 2.18, 16.94], [-4.03, 0.53, 16.94], [-4.05, 0.0, 18.47], [-4.03, 2.72, 18.52], [-5.36, 2.16, 19.22], [-5.39, 0.53, 19.29], [-2.69, 4.34, 20.73], [-2.69, 2.69, 20.93], [-4.07, 2.01, 21.62], [-3.99, 0.44, 21.51], [-0.0, 4.23, 7.13], [-0.0, 2.74, 6.91], [-1.35, 2.2, 7.54], [-1.35, 0.54, 7.6], [-1.34, 4.35, 9.23], [-1.35, 2.72, 9.2], [-0.0, 2.19, 9.95], [-0.0, 0.54, 9.96], [-0.0, 4.37, 11.51], [-0.0, 2.72, 11.51], [-1.34, 2.18, 12.29], [-1.34, 0.53, 12.29], [-1.34, 4.37, 13.84], [-1.34, 2.72, 13.84], [-0.0, 2.18, 14.62], [-0.0, 0.53, 14.62], [-0.0, 4.37, 16.17], [-0.0, 2.72, 16.17], [-1.34, 2.18, 16.94], [-1.34, 0.53, 16.94], [-1.33, 0.0, 18.47], [-1.35, 2.72, 18.53], [-2.7, 2.16, 19.22], [-2.68, 0.53, 19.24], [-10.74, 0.04, 20.9], [-0.03, 2.76, 20.84], [-1.33, 2.04, 21.32], [-1.39, 0.54, 21.6], [-8.07, 4.23, 7.13], [-8.07, 2.74, 6.91], [-9.41, 2.2, 7.54], [-9.41, 0.54, 7.6], [-9.41, 4.35, 9.23], [-9.41, 2.72, 9.2], [-8.07, 2.19, 9.95], [-8.07, 0.54, 9.96], [-8.07, 4.37, 11.51], [-8.07, 2.72, 11.51], [-9.41, 2.18, 12.29], [-9.41, 0.53, 12.29], [-9.41, 4.37, 13.84], [-9.41, 2.72, 13.84], [-8.07, 2.18, 14.62], [-8.07, 0.53, 14.62], [-8.07, 4.37, 16.17], [-8.07, 2.72, 16.17], [-9.41, 2.18, 16.94], [-9.41, 0.53, 16.94], [-9.42, 0.02, 18.48], [-9.42, 2.74, 18.51], [-10.75, 2.18, 19.23], [-0.01, 0.55, 19.29], [-8.09, 0.06, 20.81], [-8.06, 2.78, 20.85], [-9.45, 2.23, 21.54], [-9.37, 0.67, 21.56], [-5.33, 3.6, 33.36], [-8.68, 3.6, 33.41], [-7.79, 1.41, 31.51], [-4.73, 1.41, 31.49], [-5.44, 3.59, 29.58], [-8.52, 3.6, 29.56], [-7.8, 1.36, 27.7], [-4.72, 1.48, 27.68], [-5.49, 3.74, 25.82], [-8.53, 3.42, 25.78], [-8.04, 1.04, 23.68], [-4.7, 1.8, 23.98], [-10.71, 1.41, 33.36], [-3.3, 1.41, 33.41], [-2.41, 3.6, 31.51], [-10.1, 3.6, 31.49], [-0.06, 1.41, 29.58], [-3.15, 1.41, 29.56], [-2.42, 3.65, 27.68], [-10.12, 3.53, 27.68], [-0.1, 1.26, 25.76], [-3.14, 1.58, 25.75], [-2.79, 4.04, 23.51], [-9.99, 3.23, 23.91]], "relaxed_positions_A": [[-5.38, 4.23, 7.13], [-5.38, 2.74, 6.91], [-6.72, 2.2, 7.54], [-6.72, 0.54, 7.6], [-6.72, 4.35, 9.23], [-6.72, 2.72, 9.2], [-5.38, 2.19, 9.95], [-5.38, 0.54, 9.96], [-5.38, 4.37, 11.51], [-5.38, 2.72, 11.51], [-6.72, 2.18, 12.29], [-6.72, 0.53, 12.29], [-6.72, 4.37, 13.84], [-6.72, 2.72, 13.84], [-5.38, 2.18, 14.62], [-5.38, 0.53, 14.62], [-5.38, 4.37, 16.17], [-5.38, 2.72, 16.17], [-6.72, 2.18, 16.94], [-6.72, 0.53, 16.94], [-6.72, 0.0, 18.5], [-6.72, 2.71, 18.5], [-8.08, 2.19, 19.25], [-8.06, 0.55, 19.25], [-5.37, 4.34, 20.91], [-5.36, 2.69, 20.83], [-6.71, 2.11, 21.3], [-6.76, 0.6, 21.6], [-2.69, 4.23, 7.13], [-2.69, 2.74, 6.91], [-4.03, 2.2, 7.54], [-4.04, 0.54, 7.6], [-4.03, 4.35, 9.23], [-4.03, 2.72, 9.2], [-2.69, 2.19, 9.95], [-2.69, 0.54, 9.96], [-2.69, 4.37, 11.51], [-2.69, 2.72, 11.51], [-4.03, 2.18, 12.29], [-4.03, 0.53, 12.29], [-4.03, 4.37, 13.84], [-4.03, 2.72, 13.84], [-2.69, 2.18, 14.62], [-2.69, 0.53, 14.62], [-2.69, 4.37, 16.17], [-2.69, 2.72, 16.17], [-4.03, 2.18, 16.94], [-4.03, 0.53, 16.94], [-4.04, -0.0, 18.5], [-4.03, 2.71, 18.5], [-5.36, 2.16, 19.25], [-5.39, 0.52, 19.27], [-2.68, 4.34, 20.77], [-2.68, 2.68, 20.9], [-4.07, 2.0, 21.67], [-3.99, 0.44, 21.51], [-0.0, 4.23, 7.13], [-0.0, 2.74, 6.91], [-1.35, 2.2, 7.54], [-1.35, 0.54, 7.6], [-1.34, 4.35, 9.23], [-1.35, 2.72, 9.2], [-0.0, 2.19, 9.95], [0.0, 0.54, 9.96], [0.0, 4.37, 11.51], [0.0, 2.72, 11.51], [-1.34, 2.18, 12.29], [-1.34, 0.53, 12.29], [-1.34, 4.37, 13.84], [-1.34, 2.72, 13.84], [0.0, 2.18, 14.62], [0.0, 0.53, 14.62], [0.0, 4.37, 16.17], [0.0, 2.72, 16.17], [-1.34, 2.18, 16.94], [-1.34, 0.53, 16.94], [-1.33, 0.0, 18.5], [-1.35, 2.71, 18.51], [-2.7, 2.16, 19.26], [-2.68, 0.52, 19.24], [-10.74, 0.03, 20.94], [-0.02, 2.74, 20.83], [-1.32, 2.05, 21.41], [-1.39, 0.52, 21.6], [-8.07, 4.23, 7.13], [-8.07, 2.74, 6.91], [-9.41, 2.2, 7.54], [-9.41, 0.54, 7.6], [-9.41, 4.35, 9.23], [-9.41, 2.72, 9.2], [-8.07, 2.19, 9.95], [-8.07, 0.54, 9.96], [-8.07, 4.37, 11.51], [-8.07, 2.72, 11.51], [-9.41, 2.18, 12.29], [-9.41, 0.53, 12.29], [-9.41, 4.37, 13.84], [-9.41, 2.72, 13.84], [-8.07, 2.18, 14.62], [-8.07, 0.53, 14.62], [-8.07, 4.37, 16.17], [-8.07, 2.72, 16.17], [-9.41, 2.18, 16.94], [-9.41, 0.53, 16.94], [-9.42, 0.02, 18.51], [-9.42, 2.73, 18.49], [-10.75, 2.18, 19.26], [-0.0, 0.54, 19.28], [-8.08, 0.05, 20.83], [-8.06, 2.77, 20.83], [-9.45, 2.23, 21.59], [-9.37, 0.66, 21.54], [-5.36, 3.59, 33.42], [-8.71, 3.59, 33.48], [-7.82, 1.41, 31.57], [-4.76, 1.41, 31.55], [-5.47, 3.59, 29.65], [-8.55, 3.59, 29.62], [-7.87, 1.36, 27.73], [-4.82, 1.47, 27.73], [-5.57, 3.74, 25.85], [-8.61, 3.4, 25.78], [-8.07, 1.0, 23.72], [-4.79, 1.8, 23.98], [-10.74, 1.41, 33.42], [-3.33, 1.41, 33.48], [-2.44, 3.59, 31.57], [-10.14, 3.59, 31.55], [-0.1, 1.4, 29.65], [-3.18, 1.41, 29.62], [-2.49, 3.64, 27.72], [-10.21, 3.52, 27.72], [-0.2, 1.27, 25.79], [-3.22, 1.59, 25.77], [-2.79, 4.04, 23.59], [-10.08, 3.2, 23.89]], "largest_force_eV_per_A": 0.055}, "run_times": ["structure search with the learned potential PET-MAD and D3 (136 atoms): 241 s on 16 vCPUs (Intel Xeon).", "r²SCAN+rVV10 potentials and edges of a bulk crystal in our DFT code (4 atoms): 3 s on 16 vCPUs (AMD EPYC).", "HSE06 band edges of a bulk crystal in our DFT code (4 atoms): 4 s on 16 vCPUs (AMD EPYC).", "r²SCAN+rVV10 relaxation of a slab in our DFT code, 3 runs (24 to 136 atoms): 23 to 277 s each on 16 vCPUs (Intel Xeon).", "r²SCAN+rVV10 single point of a slab in our DFT code, 3 runs (24 to 136 atoms): 27 to 222 s each on 16 vCPUs (Intel Xeon)."]}